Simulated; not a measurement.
{"series": "The size of Zr on a site of In in crystals with a gap, at the charge +1", "what_changes": "the host", "about": "These values are gathered from the members' own records, and the series may have further members that aren't given here. A pair of members is compared in the methods that have both. The methods disagree on it if two put it in opposite orders, each by more than any stated margin, and it's otherwise too close to tell if one is within that margin. Signs are counted likewise. A percentage is null where the mean size is within the margin. Agreement between methods doesn't show that they're right.", "quantities": [{"quantity": "the relaxation volume with the Fermi level tied to the conduction band's edge, in Å³", "methods_and_checks": ["Plane-wave PAW DFT, from supercells' stresses, with each method on its own lattice. Against measurements, and as a share of their mean size, HSE06 missed the volumes of 12 dopants in Si, Ge, GaAs and diamond by 20% on average, the pressure shifts of 16 levels in Si, Ge, GaAs and InP by 19%, and the traceless dipoles of 6 defects in Si and diamond by 26%, with every clear sign right. Most of those levels' shifts are largely the band's own. No other host was checked, and so no oxide or nitride."], "members": [{"member": "bixbyite In2O3", "HSE06": 5.3, "DD-r²SCAN": 5.5, "r²SCAN": 5.1}, {"member": "zinc-blende InP", "HSE06": 17.7, "DD-r²SCAN": 17.9, "r²SCAN": 17.5}], "agreement": {"margin": 0.7, "all methods": {"on_each_member's_sign": {"agree": 2, "disagree": 0}, "on_each_pair's_order": {"agree": 1, "disagree": 0}}, "DD-r²SCAN against HSE06": {"on_each_member's_sign": {"agree": 2, "disagree": 0}, "on_each_pair's_order": {"agree": 1, "disagree": 0}, "mean_difference": 0.2, "mean_absolute_difference_as_percent_of_the_mean_size": 1.7, "mean_absolute_difference_in_changes_between_members_as_percent_of_their_mean_size": 0.0}, "r²SCAN against HSE06": {"on_each_member's_sign": {"agree": 2, "disagree": 0}, "on_each_pair's_order": {"agree": 1, "disagree": 0}, "mean_difference": -0.2, "mean_absolute_difference_as_percent_of_the_mean_size": 1.7, "mean_absolute_difference_in_changes_between_members_as_percent_of_their_mean_size": 0.0}}}]}